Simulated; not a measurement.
{"property": "segregation of a dopant, solute or vacancy to a planar fault", "host": "BN", "host_structure": "zinc-blende", "fault": "coherent twin boundary on (1 1 1)", "guest": "interstitial H, at a charge of +1", "series": ["Interstitials at the coherent twin boundary on (1 1 1) in zinc-blende BN"], "definition": "A segregation energy is that of the cell with the guest at a site, less that with it at the reference, 8.2 Å from the fault's middle. A negative one means that the fault binds the guest. The twin is a rotated one, which keeps the crystal's polarity. The cell has a uniform background of opposite charge, and no free carriers. The record is for this charge alone, which needn't be the stable one. The fault is polar: in r²SCAN an electron's potential energy steps by +0.04 eV across it, as the height rises towards the cation face. So a positive guest lies 0.040 eV higher anywhere below the fault, until free carriers screen the step. Its energies are shifted to count from the crystal on the other side, with the repeated cell's own field taken out. Every method takes r²SCAN's step, so they agree more than they otherwise would.", "method": "r²SCAN, with plane waves and PAW, in a fixed periodic cell of 384 sites, in which the faults lie 17 Å apart and the guest 8.8 Å from its images. The learned potential PET-MAD, which knows no charge, relaxed 46 starts, in the empty spheres and bonds near the fault and far from it. r²SCAN relaxed every atom from 30 starts, among them the potential's lowest forms, shaken and without symmetry. The plane waves faded out smoothly about a cutoff of 510 eV, with Gaussian smearing of 0.01 eV, and energies are taken to zero width. The k-mesh was 3×3×1, shifted off Γ. The DFT code's search for lower electronic states ran on each final structure, and included magnetic ones. HSE06 and PBEsol repeated the main sites as single points on r²SCAN's structures, at 480 and 480 eV. The structures were scaled by 0.999 for PBEsol, which brings the pure host to that functional's own volume. There is no spin–orbit coupling, and no vibration or temperature. Neighbours are listed out to 1.91 Å, or to 1.22 times the nearest one's distance if that is more.", "known_errors": "No segregation energy has been checked against a measurement. Wider or longer cells moved ten guests' energies by 0.003 eV (3%) on average, and at most by 0.019. A search with about three times the starts, and harder shakes, changed one of 32 cases drawn at random by over 0.01 eV: an interstitial H, by 0.08. None of those guests had a lone pair.", "segregation_energy_on_the_lowest_site_found_in_the_fault's_own_layers_eV": {"r2SCAN": -0.062, "HSE06": -0.053, "PBEsol": -0.051}, "agreement": "The methods agree on the sign. They span 0.011, or 20% of their mean size.", "lowest_site_near_the_fault": {"height_ang": 2.17, "segregation_energy_eV": {"r2SCAN": -0.075, "HSE06": -0.091, "PBEsol": -0.06}}, "sites": [{"height_ang": 0.1, "segregation_energy_eV": {"r2SCAN": -0.062, "HSE06": -0.053, "PBEsol": -0.051}, "r2SCAN": {"neighbours_ang": "1 N at 0.996, 1 B at 1.390, 1 B at 1.772, 1 N at 1.813", "bader_charge_e": 0.22, "gap_on_a_mesh_that_misses_the_band_edges_eV": 3.15}}, {"height_ang": -0.74, "segregation_energy_eV": {"r2SCAN": 0.101}, "r2SCAN": {"neighbours_ang": "1 N at 0.993, 1 B at 1.386, 1 N at 1.838, 2 B at 1.892", "bader_charge_e": 0.22, "gap_on_a_mesh_that_misses_the_band_edges_eV": 2.96}}, {"height_ang": 0.78, "segregation_energy_eV": {"r2SCAN": -0.026}, "r2SCAN": {"neighbours_ang": "1 N at 1.002, 1 B at 1.408, 1 N at 1.749, 1 B at 1.871, 1 B at 1.876", "bader_charge_e": 0.27, "gap_on_a_mesh_that_misses_the_band_edges_eV": 3.33}}, {"height_ang": -1.32, "segregation_energy_eV": {"r2SCAN": 0.057}, "r2SCAN": {"neighbours_ang": "1 N at 1.000, 1 B at 1.401, 1 N at 1.758, 1 B at 1.858, 1 B at 1.897", "bader_charge_e": 0.25, "gap_on_a_mesh_that_misses_the_band_edges_eV": 3.13}}, {"height_ang": 1.44, "segregation_energy_eV": {"r2SCAN": 0.017}, "r2SCAN": {"neighbours_ang": "1 N at 1.000, 1 B at 1.396, 1 N at 1.768, 2 B at 1.870", "bader_charge_e": 0.25, "gap_on_a_mesh_that_misses_the_band_edges_eV": 3.24}}, {"height_ang": -1.99, "segregation_energy_eV": {"r2SCAN": 0.062}, "r2SCAN": {"neighbours_ang": "1 N at 1.002, 1 B at 1.398, 1 N at 1.743, 2 B at 1.878", "bader_charge_e": 0.26, "gap_on_a_mesh_that_misses_the_band_edges_eV": 3.26}}, {"height_ang": 2.17, "segregation_energy_eV": {"r2SCAN": -0.075, "HSE06": -0.091, "PBEsol": -0.06}, "r2SCAN": {"neighbours_ang": "1 N at 0.985, 1 B at 1.426, 1 N at 1.874", "bader_charge_e": 0.25, "gap_on_a_mesh_that_misses_the_band_edges_eV": 3.6}}, {"height_ang": -2.71, "segregation_energy_eV": {"r2SCAN": 0.093}, "r2SCAN": {"neighbours_ang": "1 N at 1.003, 1 B at 1.395, 1 N at 1.746, 2 B at 1.865", "bader_charge_e": 0.25, "gap_on_a_mesh_that_misses_the_band_edges_eV": 3.21}}, {"height_ang": 2.86, "segregation_energy_eV": {"r2SCAN": 0.036}, "r2SCAN": {"neighbours_ang": "1 N at 1.002, 1 B at 1.399, 1 N at 1.747, 1 B at 1.850, 1 B at 1.891", "bader_charge_e": 0.26, "gap_on_a_mesh_that_misses_the_band_edges_eV": 3.23}}, {"height_ang": -3.41, "segregation_energy_eV": {"r2SCAN": 0.079}, "r2SCAN": {"neighbours_ang": "1 N at 1.001, 1 B at 1.399, 1 N at 1.748, 1 B at 1.851, 1 B at 1.892", "bader_charge_e": 0.26, "gap_on_a_mesh_that_misses_the_band_edges_eV": 3.21}}, {"height_ang": 3.55, "segregation_energy_eV": {"r2SCAN": 0.052}, "r2SCAN": {"neighbours_ang": "1 N at 1.003, 1 B at 1.394, 1 N at 1.749, 2 B at 1.865", "bader_charge_e": 0.25, "gap_on_a_mesh_that_misses_the_band_edges_eV": 3.22}}, {"height_ang": -4.07, "segregation_energy_eV": {"r2SCAN": 0.042}, "r2SCAN": {"neighbours_ang": "1 N at 1.000, 1 B at 1.399, 1 N at 1.758, 2 B at 1.877", "bader_charge_e": 0.25, "gap_on_a_mesh_that_misses_the_band_edges_eV": 3.22}}, {"height_ang": 4.29, "segregation_energy_eV": {"r2SCAN": -0.002}, "r2SCAN": {"neighbours_ang": "1 N at 1.000, 1 B at 1.400, 1 N at 1.761, 2 B at 1.878", "bader_charge_e": 0.25, "gap_on_a_mesh_that_misses_the_band_edges_eV": 3.26}}, {"height_ang": -4.8, "segregation_energy_eV": {"r2SCAN": 0.096}, "r2SCAN": {"neighbours_ang": "1 N at 1.003, 1 B at 1.394, 1 N at 1.746, 2 B at 1.864", "bader_charge_e": 0.25, "gap_on_a_mesh_that_misses_the_band_edges_eV": 3.21}}, {"height_ang": 4.94, "segregation_energy_eV": {"r2SCAN": 0.04}, "r2SCAN": {"neighbours_ang": "1 N at 1.001, 1 B at 1.399, 1 N at 1.747, 1 B at 1.851, 1 B at 1.891", "bader_charge_e": 0.26, "gap_on_a_mesh_that_misses_the_band_edges_eV": 3.21}}, {"height_ang": -6.88, "segregation_energy_eV": {"r2SCAN": 0.097}, "r2SCAN": {"neighbours_ang": "1 N at 1.003, 1 B at 1.394, 1 N at 1.746, 2 B at 1.864", "bader_charge_e": 0.25, "gap_on_a_mesh_that_misses_the_band_edges_eV": 3.22}}, {"height_ang": 7.02, "segregation_energy_eV": {"r2SCAN": 0.041}, "r2SCAN": {"neighbours_ang": "1 N at 1.001, 1 B at 1.399, 1 N at 1.747, 1 B at 1.851, 1 B at 1.892", "bader_charge_e": 0.26, "gap_on_a_mesh_that_misses_the_band_edges_eV": 3.21}}, {"height_ang": -7.58, "segregation_energy_eV": {"r2SCAN": 0.081}, "r2SCAN": {"neighbours_ang": "1 N at 1.001, 1 B at 1.399, 1 N at 1.747, 1 B at 1.850, 1 B at 1.892", "bader_charge_e": 0.26, "gap_on_a_mesh_that_misses_the_band_edges_eV": 3.2}}, {"height_ang": -8.24, "role": "the reference", "stands_at_eV": 0.04, "r2SCAN": {"neighbours_ang": "1 N at 1.000, 1 B at 1.399, 1 N at 1.759, 2 B at 1.877", "bader_charge_e": 0.25, "gap_on_a_mesh_that_misses_the_band_edges_eV": 3.22}}], "clean_fault_r2SCAN": {"energy_mJ_per_m2": 93.8, "expansion_along_the_normal_ang": 0.019, "volume_for_each_site_ang3": 5.89}, "perfect_crystal_r2SCAN": {"space_group": "F-43m (216)", "unstrained_cell_to_which_the_indices_refer": {"a_ang": 3.61, "b_ang": 3.61, "c_ang": 3.61, "alpha": 90.0, "beta": 90.0, "gamma": 90.0}, "bulk_modulus_at_fixed_shape_and_sites_GPa": 391, "unstrained_gap_eV": 5.0}, "structures_r2SCAN": {"about": "The atoms are those nearest the guest, in Å from it, with z along the fault's normal.", "cell_ang": [[7.657, -4.421, 0.0], [0.0, 8.842, 0.0], [0.0, 0.0, 33.382]], "at_a_height_of_0.1_ang": ["H 0.000 0.000 0.000", "N 0.300 -0.173 0.934", "B 0.349 -0.201 -1.330", "B -1.012 0.585 1.332", "N -0.946 0.547 -1.447", "B 0.309 -1.687 1.274", "B 1.616 0.577 1.274", "N 0.325 -1.661 -1.449", "N 1.601 0.550 -1.449", "N -2.231 -0.177 0.707", "N -0.962 2.021 0.707", "B -2.240 -0.195 -0.881", "B -0.951 2.038 -0.881", "N -0.958 -2.386 0.695", "N 1.588 2.024 0.695", "B -0.971 -2.394 -0.884", "B 1.588 2.038 -0.884"], "at_the_reference": ["H 0.000 0.000 0.000", "N 0.000 0.418 0.909", "B 0.000 0.493 -1.309", "N 0.000 -1.007 -1.443", "B 1.318 -0.313 1.299", "B -1.318 -0.313 1.299", "N 1.276 1.197 -1.442", "N -1.276 1.197 -1.442", "N -1.276 -1.756 0.691", "N 1.276 -1.756 0.691", "B 0.000 1.946 1.235", "B -1.297 -1.756 -0.882", "B 1.297 -1.756 -0.882", "N -2.544 0.445 0.691", "N 2.544 0.445 0.691", "B -2.556 0.437 -0.879", "B 2.557 0.437 -0.879", "B 0.000 -2.502 1.219"]}, "run_times": ["r²SCAN relaxation of the perfect crystal, in the DFT code (2 atoms): 6 s on 8 vCPUs (AMD EPYC).", "r²SCAN relaxation of a fault, with single points of it and of the perfect crystal, in the DFT code, 2 runs (32 to 68 atoms): 139 to 460 s each on 16 vCPUs (Intel Xeon).", "a search of a guest's sites and forms on the learned potential PET-MAD (384 atoms): 855 s on 32 vCPUs (AMD EPYC).", "r²SCAN runs of the wide cell without a guest, in the DFT code, 2 runs (384 atoms): 27 to 224 s each on 16 vCPUs (AMD EPYC, Intel Xeon).", "r²SCAN relaxation and single point of a guest at one site, in the DFT code, 30 runs (385 atoms): 478 to 1,890 s each on 16 vCPUs (AMD EPYC, Intel Xeon).", "HSE06 single points on r²SCAN's structures, in the DFT code (385 atoms): 5,556 s on 32 vCPUs (Intel Xeon).", "PBEsol search for the perfect crystal's volume, in the DFT code (2 atoms): 4 s on 8 vCPUs (AMD EPYC).", "PBEsol single points on r²SCAN's structures, in the DFT code, 3 runs (385 atoms): 335 to 392 s each on 16 vCPUs (AMD EPYC, Intel Xeon)."]}